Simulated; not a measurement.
{"formula": "LaHfTa3O11", "space_group": "C2", "property": "Bader charges", "method": {"name": "r²SCAN, with Bader's analysis of the density", "program": "our DFT code", "known_error": "In our tests on over 100 crystals, our DFT code's and VASP's mean charges of an element differed by 0.01 e in the median, and by about 0.3 e at most, in perchlorates, where our DFT code's match a calculation with all the electrons."}, "notes": ["Sites are numbered by element in the order of the structure's list, and are given only where an element's atoms differ by 0.05 e or more.", "A Bader charge is not an oxidation state: in a salt it's usually smaller, and in an alloy it also counts how the atoms share the space.", "Our own script averages the atoms' charges, and gives any maximum of the density on a bond between two like atoms of a non-metal or metalloid to those atoms.", "The values leave out spin–orbit coupling.", "The remaining notes are on the crystal's structure and ground state.", "In a wide-gap oxide of Ti, V, Nb, Ta, Mo or W, the gap in r²SCAN is typically 0 to 15% below the measured edge of absorption, by our tests.", "With spin–orbit coupling a gap in r²SCAN is usually too narrow, so it needn't be nearer the real one than the gap without."], "caution": "The crystal's structure or ground state is in some doubt; see the notes after the results.", "values": {"mean_charges_e": {"La": 2.25, "Hf": 2.75, "Ta": 3.06, "O": -1.29}, "charges_of_unlike_sites_e": {"O1": -1.32, "O2": -1.32, "O3": -1.29, "O4": -1.29, "O5": -1.25, "O6": -1.26, "O7": -1.28, "O8": -1.3, "O9": -1.26, "O10": -1.31, "O11": -1.29}, "mean_basin_volumes_Å3": {"La": 19.0, "Hf": 9.7, "Ta": 9.0, "O": 13.7}}, "structure": {"cell": {"a": 6.284, "b": 10.859, "c": 12.485, "beta": 90.17}, "sites": [["La", "2a", 0, 0, 0], ["La", "2b", 0, 0.3344, 0.5], ["Hf", "4c", 0.1782, 0.8478, 0.2487], ["Ta", "2a", 0, 0.3342, 0], ["Ta", "2b", 0, 0.9966, 0.5], ["Ta", "4c", 0.1387, 0.1697, 0.2516], ["Ta", "4c", 0.18, 0.4897, 0.2495], ["O", "4c", 0.0008, 0.3354, 0.2909], ["O", "4c", 0.0031, 0.0033, 0.7908], ["O", "4c", 0.091, 0.1979, 0.0951], ["O", "4c", 0.0943, 0.1384, 0.4057], ["O", "4c", 0.123, 0.5479, 0.7495], ["O", "4c", 0.137, 0.7933, 0.7511], ["O", "4c", 0.1526, 0.4535, 0.0952], ["O", "4c", 0.1577, 0.8825, 0.4124], ["O", "4c", 0.2515, 0.6635, 0.2509], ["O", "4c", 0.2415, 0.8549, 0.0862], ["O", "4c", 0.2452, 0.4818, 0.4051]], "relaxed_in": "r²SCAN", "starting_structure": "a guess, made by putting other elements into another crystal's structure, and relaxing or resizing it with learned potentials"}, "ground_state": {"method": "r²SCAN", "program": "our DFT code", "energy_above_hull_meV_per_atom": 0, "magnetic_order": "none"}, "notes_on_the_results": {"notes": ["The basins leave out 3% of the cell, where the density is under 0.001 electrons per bohr³.", "The remaining notes are on the crystal's structure and ground state.", "The ground state's band edges weren't searched for again with spin–orbit coupling, so its gap with that may be too wide."]}, "run_times": {"this_property": ["Our DFT code, r²SCAN single point with Bader charges (32 atoms, 108 k-points): 36 s on 16 vCPUs (AMD EPYC)."]}}